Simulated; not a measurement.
{"property": "migration barrier, by several methods", "host": "LiBr", "host_structure": "rock-salt", "defect": "vacancy of Br", "charge": 1, "unpaired_electrons": 0, "definition": "One hop of an atom of Br into the fully charged vacancy, over the shortest distance between two sites of that element (in r²SCAN's perfect crystal, 3.87 Å), counted from the lower of its two ends. It had one elastic band, and no other path or form was sought, so it needn't be the barrier to long-range diffusion. That charge needn't be the stable one.", "in_every_method": "The structures are r²SCAN's, in fixed supercells on the host's r²SCAN lattice, and the other methods' values are at those. A method shares the doubts of those that it builds on. There is no zero-point, thermal or spin–orbit term, and the two functionals have no added dispersion term. The supercells have no spin polarisation. A charged cell has a uniform background, and no correction, which would nearly cancel in a barrier.", "check_against_measurements": "The measured barriers were in cubic halides, LiH, MgO and SrTiO₃, and all but one were under 1 eV, so they say little of other oxides, nitrides or higher charges, whose errors may be several times as large.", "methods": [{"method": "r²SCAN", "program": "dft", "how": "Plane-wave PAW DFT at 520 eV, in 216 sites. The structures were relaxed with Γ alone, and the value is from single points with one mean-value k-point.", "known_error": "It missed 18 measured barriers of vacancies in simple salts and oxides by 0.10 eV on average (at worst 0.34 too low).", "barrier_eV": 0.72, "energies_of_the_band's_images_as_relaxed_eV": [0.0, 0.14, 0.52, 0.72, 0.52, 0.14, 0.0]}, {"method": "HSE06", "program": "dft", "how": "r²SCAN's value, plus the change from r²SCAN to HSE06 in self-consistent single points, in 64 sites at 520 eV with one mean-value k-point.", "known_error": "It missed 18 measured barriers of vacancies in simple salts and oxides by 0.12 eV on average (at worst 0.38 too low).", "barrier_eV": 0.64}, {"method": "RPA+ on r²SCAN's orbitals", "program": "dft", "how": "r²SCAN's value, plus the change from r²SCAN to exact exchange with random-phase correlation and a local short-range correction, evaluated once on r²SCAN's orbitals. That is for the whole cell of 64 sites at 500 eV, without the cores' correlation, at the one k-point (½, ½, 0).", "known_error": "It missed 18 measured barriers of vacancies in simple salts and oxides by 0.09 eV on average (at worst 0.33 too low). Another k-point moved its change by up to 0.24 eV in a test with a small gap, and by 0.03 or less in four others.", "barrier_eV": 0.73, "each_run_with_its_scf": ["4.3 minutes on 32 vCPUs, with 12 GiB", "5.9 minutes on 32 vCPUs, with 12 GiB"]}, {"method": "RPA+ on HSE06's orbitals", "program": "dft", "how": "HSE06's value, plus the change from HSE06 to exact exchange with random-phase correlation and a local short-range correction, evaluated once on HSE06's orbitals. That is for the whole cell of 64 sites at 500 eV, without the cores' correlation, at the one k-point (½, ½, 0).", "known_error": "It missed 18 measured barriers of vacancies in simple salts and oxides by 0.09 eV on average (at worst 0.34 too low). Other k-points moved its change by up to 0.05 eV in five hops in Si and Ge.", "barrier_eV": 0.73, "each_run_with_its_scf": ["5.9 minutes on 32 vCPUs, with 15 GiB", "5.5 minutes on 32 vCPUs, with 15 GiB"]}, {"method": "CCSD(T) embedded in RPA+", "program": "dft", "how": "The value in RPA+ on HSE06's orbitals, plus the change when coupled cluster with singles, doubles and perturbative triples replaces it for 56 electrons on and around 5 Br and 8 Li, in the same cell and at the same k-point. It keeps about 8 to 11 virtual natural orbitals for each occupied one, with an MP2 correction for more. The rest of the crystal stays in RPA+.", "known_error": "It missed 18 measured barriers of vacancies in simple salts and oxides by 0.09 eV on average (at worst 0.34 too low). A larger region or more virtual orbitals moved it by up to 0.03 eV in five simple closed-shell hops.", "barrier_eV": 0.71, "each_run_with_its_scf_and_rpa": ["21.9 minutes on 32 vCPUs, with 39 GiB", "29.4 minutes on 32 vCPUs, with 39 GiB"]}], "warnings_in_those_runs": {"correlation_precision": "With these settings, the correlated method runs partly below double precision."}, "structures": {"about": "r²SCAN's places in the smaller cell, in Å, of the atoms near the change, at the minimum and then at the saddle, where like atoms are paired by nearness. A star marks CCSD(T)'s region.", "unit_cell_ang": [[5.48, 0.0, 0.0], [0.0, 5.48, 0.0], [0.0, 0.0, 5.48]], "supercell_ang": [[10.96, 0.0, 0.0], [0.0, 10.96, 0.0], [0.0, 0.0, 10.96]], "atoms": ["Br* 0.00 0.00 0.00 → 1.31 -0.14 1.31", "Li* -0.30 0.00 2.68 → -0.34 0.32 2.96", "Li* 2.68 0.00 -0.30 → 2.96 0.31 -0.34", "Li* -0.06 2.74 -0.06 → 0.01 2.92 0.01", "Li* -0.06 -2.74 -0.06 → 0.09 -2.83 0.09", "Li* -2.80 0.00 -0.09 → -3.02 -0.02 -0.08", "Li* -0.09 0.00 -2.80 → -0.08 -0.02 -3.02", "Li* 2.68 -2.99 2.68 → 2.53 -2.83 2.53", "Br* 0.00 -2.68 2.68 → -0.15 -2.95 2.76", "Br* 2.68 -2.68 0.00 → 2.76 -2.95 -0.15", "Li* 2.68 2.98 2.68 → 2.62 2.92 2.61", "Br* 0.00 2.68 2.68 → -0.10 2.87 2.73", "Br* 2.68 2.68 0.00 → 2.73 2.87 -0.10"]}, "run_times": ["r²SCAN relaxation of the crystal, in the DFT code (8 atoms): 10 s on 16 vCPUs (AMD EPYC).", "r²SCAN relaxation, in the DFT code, 4 runs (63 to 215 atoms): 11 to 35 s each on 16 vCPUs (AMD EPYC).", "r²SCAN elastic band, in the DFT code, 2 runs (63 to 215 atoms): 31 to 85 s each on 32 vCPUs (AMD EPYC).", "r²SCAN single point, in the DFT code, 4 runs (63 to 215 atoms): 7 to 35 s each on 16 vCPUs (AMD EPYC).", "HSE06 single point, in the DFT code, 2 runs (63 atoms): 32 to 35 s each on 16 vCPUs (AMD EPYC).", "RPA+ single point on r²SCAN's orbitals, in the DFT code, 2 runs (63 atoms): 261 to 355 s each on 32 vCPUs (AMD EPYC).", "RPA+ single point on HSE06's orbitals, in the DFT code, 2 runs (63 atoms): 334 to 356 s each on 32 vCPUs (AMD EPYC).", "CCSD(T) within RPA+ single point on HSE06's orbitals, in the DFT code, 2 runs (63 atoms): 1,318 to 1,769 s each on 32 vCPUs (AMD EPYC)."]}